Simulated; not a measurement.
{"formula": "Sc8RhGa3", "space_group": "P6_3mc", "property": "magnetic ground state among collinear orders", "method": {"name": "r²SCAN", "program": "dft", "known_error": "On metals with no moment on V to Ni or in an f shell in our tests, it told rightly whether a magnet has a net moment or is an antiferromagnet in 4 of 7, gave moments to 7 of 18 that have no magnetic order, and made weak magnets' moments several times too large. Its competing phases and elements may have used any of our builds. Put on one zero, their energies agreed within 0.13 meV per atom in nine of ten, but about one magnetic run in fifty ended in another state."}, "caution": "Some of these results are doubtful; see the notes after them.", "values": {"magnetic_order": "none", "kind_of_order_is_decided_in_this_method": true, "net_moment_μB_per_formula_unit": 0.0}, "structure": {"cell": {"a": 9.429, "c": 6.371}, "sites": [["Sc", "2a", 0, 0, 0], ["Sc", "2b", "1/3", "2/3", 0.1203], ["Sc", "6c", 0.1711, 0.8289, 0.7733], ["Sc", "6c", 0.4715, 0.5285, 0.4825], ["Rh", "2b", "1/3", "2/3", 0.7159], ["Ga", "6c", 0.1642, 0.8358, 0.2379]], "relaxed_in": "r²SCAN", "starting_structure": "a guess, made by putting other elements into another crystal's structure, and relaxing or resizing it with learned potentials"}, "ground_state": {"method": "r²SCAN", "program": "dft", "energy_above_hull_meV_per_atom": 0}, "notes_on_the_results": {"notes": ["No lower state came from starting with parallel or opposed spins.", "The ground state's bands, in r²SCAN, touch or overlap only slightly, and that functional can close a real gap."]}}